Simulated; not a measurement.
{"series": "The cleavage of fcc crystals on (1 1 1), with As on their sites, 1 in 4 cells", "what_changes": "the crystal", "about": "These values are gathered from the members' own records, and the series may have further members that aren't given here. A pair of members is compared in the methods that have both. The methods disagree on it if two put it in opposite orders, each by more than any stated margin, and it's otherwise too close to tell if one is within that margin. Signs are counted likewise. A percentage is null where the mean size is within the margin. Agreement between methods doesn't show that they're right.", "quantities": [{"quantity": "the change in the relaxed work of separation, in eV for each guest", "methods_and_checks": ["The work of separation is the energy to part the crystal at a cut, per unit area, and so is the sum of the two new faces' energies. The rigid one moves the two sides apart with no atom relaxed, and the traction is its slope with the opening. The relaxed work's change for each guest is the guest's energy on the new face less that in the crystal, which is the segregation energy in Rice and Wang's theory of embrittlement. A negative one weakens the crystal. The number of guests is fixed, as in a fast fracture, and every cell is neutral. r²SCAN relaxed a member in VASP 6.6.1 (a patched build), and any other functional is a single point on its structures, strained to its own lattice but for HSE06 and r²SCAN+rVV10. On the cases calculated so far, the main method missed its check against published measurements, most of them taken from abstracts or at second hand: against solutes' measured enthalpies of segregation to elements' surfaces, the sign was right in 63 of 69. The size was off by 85% (0.33 eV) at the median of 30, and typically 1.7 times the measured one, and the order was right in 87% of the pairs whose measurements differ by over 30%."], "members": [{"member": "Al", "r2SCAN": -0.89, "PBEsol": -0.58, "RPBE": -0.8, "r2SCAN+rVV10": -0.82}, {"member": "Cu", "r2SCAN": -1.27, "PBEsol": -1.15, "RPBE": -0.97, "r2SCAN+rVV10": -1.27}, {"member": "Rh", "r2SCAN": -1.35, "PBEsol": -1.33, "RPBE": -1.21, "r2SCAN+rVV10": -1.38}, {"member": "Ir", "r2SCAN": -1.84, "PBEsol": -1.65, "RPBE": -1.63, "r2SCAN+rVV10": -1.86}], "agreement": {"margin": 0.03, "all methods": {"on_each_member's_sign": {"agree": 4, "disagree": 0}, "on_each_pair's_order": {"agree": 6, "disagree": 0}}, "PBEsol against r2SCAN": {"on_each_member's_sign": {"agree": 4, "disagree": 0}, "on_each_pair's_order": {"agree": 6, "disagree": 0}, "mean_difference": 0.16, "mean_absolute_difference_as_percent_of_the_mean_size": 12.0, "mean_absolute_difference_in_changes_between_members_as_percent_of_their_mean_size": 32.1}, "RPBE against r2SCAN": {"on_each_member's_sign": {"agree": 4, "disagree": 0}, "on_each_pair's_order": {"agree": 6, "disagree": 0}, "mean_difference": 0.185, "mean_absolute_difference_as_percent_of_the_mean_size": 13.8, "mean_absolute_difference_in_changes_between_members_as_percent_of_their_mean_size": 23.9}, "r2SCAN+rVV10 against r2SCAN": {"on_each_member's_sign": {"agree": 4, "disagree": 0}, "on_each_pair's_order": {"agree": 6, "disagree": 0}, "mean_difference": 0.005, "mean_absolute_difference_as_percent_of_the_mean_size": 2.2, "mean_absolute_difference_in_changes_between_members_as_percent_of_their_mean_size": 10.9}}}, {"quantity": "the change in the peak of the rigid traction, in per cent", "methods_and_checks": ["The work of separation is the energy to part the crystal at a cut, per unit area, and so is the sum of the two new faces' energies. The rigid one moves the two sides apart with no atom relaxed, and the traction is its slope with the opening. The relaxed work's change for each guest is the guest's energy on the new face less that in the crystal, which is the segregation energy in Rice and Wang's theory of embrittlement. A negative one weakens the crystal. The number of guests is fixed, as in a fast fracture, and every cell is neutral. r²SCAN relaxed a member in VASP 6.6.1 (a patched build), and any other functional is a single point on its structures, strained to its own lattice but for HSE06 and r²SCAN+rVV10. On the cases calculated so far, the main method missed its check against published measurements, most of them taken from abstracts or at second hand: against solutes' measured enthalpies of segregation to elements' surfaces, the sign was right in 63 of 69. The size was off by 85% (0.33 eV) at the median of 30, and typically 1.7 times the measured one, and the order was right in 87% of the pairs whose measurements differ by over 30%."], "members": [{"member": "Al", "r2SCAN": -21.1, "PBEsol": -12.9, "RPBE": -16.7, "r2SCAN+rVV10": -19.7}, {"member": "Cu", "r2SCAN": -26.0, "PBEsol": -21.8, "RPBE": -23.4, "r2SCAN+rVV10": -24.0}, {"member": "Rh", "r2SCAN": -17.9, "PBEsol": -17.3, "RPBE": -18.4, "r2SCAN+rVV10": -16.9}, {"member": "Ir", "r2SCAN": -21.2, "PBEsol": -19.8, "RPBE": -21.4, "r2SCAN+rVV10": -20.2}], "agreement": {"margin": 1.0, "all methods": {"on_each_member's_sign": {"agree": 4, "disagree": 0}, "on_each_pair's_order": {"agree": 4, "disagree": 1, "too_close_to_tell": 1}}, "PBEsol against r2SCAN": {"on_each_member's_sign": {"agree": 4, "disagree": 0}, "on_each_pair's_order": {"agree": 4, "disagree": 1, "too_close_to_tell": 1}, "mean_difference": 3.6, "mean_absolute_difference_as_percent_of_the_mean_size": 16.7, "mean_absolute_difference_in_changes_between_members_as_percent_of_their_mean_size": 104.9}, "RPBE against r2SCAN": {"on_each_member's_sign": {"agree": 4, "disagree": 0}, "on_each_pair's_order": {"agree": 4, "disagree": 1, "too_close_to_tell": 1}, "mean_difference": 1.58, "mean_absolute_difference_as_percent_of_the_mean_size": 8.9, "mean_absolute_difference_in_changes_between_members_as_percent_of_their_mean_size": 71.7}, "r2SCAN+rVV10 against r2SCAN": {"on_each_member's_sign": {"agree": 4, "disagree": 0}, "on_each_pair's_order": {"agree": 5, "disagree": 0, "too_close_to_tell": 1}, "mean_difference": 1.35, "mean_absolute_difference_as_percent_of_the_mean_size": 6.3, "mean_absolute_difference_in_changes_between_members_as_percent_of_their_mean_size": 13.9}}}]}